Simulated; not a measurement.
{"formula": "Ga2SiO4F2", "space_group": "Pnma", "property": "lattice thermal conductivity", "of": {"temperature_K": 300}, "method": {"name": "the phonons' Boltzmann equation with three-phonon, four-phonon and isotope scattering, and wave-like tunnelling between branches, on forces from r²SCAN", "program": "The DFT code, phono3py 4.13 and FourPhonon 1.3, with our own scripts for the force constants", "known_error": "In our test of r²SCAN near 300 K on 44 crystals that are bonded in three dimensions, it lay typically 13% above single crystals' measured values and 50% above polycrystals', and one in ten was off by a factor of 2."}, "notes": ["The conductivity is a mean over directions, for the perfect lattice as it is at 0 K, whether or not that survives to this temperature.", "The force constants were fitted to the forces in 40 randomly displaced supercells, with Born charges found by perturbation theory with r²SCAN.", "The strongest bonds set the cubic forces' share, which says little of a loosely held atom.", "The carriers' medians are weighted by the heat that each mode carries, and that of the free path needn't be the product of the other two. These medians follow whichever modes still carry the heat, so more scattering can raise them.", "Branches are counted from the lowest at each wavevector.", "The phonons' mesh has 175 wavevectors, and a listed mode's share of the heat is that of all its equivalent wavevectors together. The modes nearest Γ also stand for the longer waves that the mesh misses, so their shares, and those of the lowest frequencies, depend on the mesh.", "Tunnelling between branches is in the conductivity, and is left out of the shares of the heat and of the medians.", "The crystal is taken as perfectly ordered, and any mixing of its elements on one kind of site, as in a solid solution, would usually lower the conductivity, and greatly if their masses differ widely.", "An element's sites are numbered in the order in which the structure lists them.", "Wavevectors q are in the reciprocal axes of the conventional cell.", "The remaining notes are on the crystal's structure and ground state.", "The gap in r²SCAN is typically 20 to 30% too narrow, by our tests."], "values": {"conductivity_W_per_m_K": 12, "conductivity_by_axis_W_per_m_K": {"a": 13, "b": 11, "c": 12}, "isotopically_pure_conductivity_W_per_m_K": 12, "conductivity_in_100_nm_grains_W_per_m_K": 6.0, "conductivity_by_axis_within_one_100_nm_grain_W_per_m_K": {"a": 5.9, "b": 5.9, "c": 6.3}, "frequency_below_which_heat_is_carried_in_100_nm_grains_cm-1": {"50%": 91, "90%": 237}, "percent_of_heat_by_the_lowest_three_branches_in_100_nm_grains": 67, "lattice_thermal_diffusivity_mm2_per_s": 4.3, "isochoric_heat_capacity_MJ_per_m3_K": 2.82, "heat_carriers": {"median_free_path_nm": 100, "median_speed_km_per_s": 4.0, "median_lifetime_ps": 23, "percent_of_heat_capacity_that_carries_half_the_heat": 0.44}, "frequency_below_which_heat_is_carried_cm-1": {"50%": 69, "90%": 130}, "percent_of_heat_by_frequency_cm-1": {"0 to 50": 22, "50 to 75": 33, "75 to 100": 23, "100 to 125": 12, "125 to 150": 3, "150 to 175": 1, "175 to 200": 1, "200 to 225": 1, "225 to 250": 1, "over 250": 4}, "percent_of_heat_by_branch": {"1": 31, "2": 23, "3": 28, "4": 4, "5": 4, "6": 0, "7 to 108": 10}, "modes_that_carry_the_most_heat": [{"branch": 3, "at": "q = (1/5, 0, 0)", "equivalent_wavevectors": 2, "frequency_cm-1": 57, "speed_km_per_s": 7.5, "lifetime_ps": 77, "percent_of_heat": 7.2}, {"branch": 1, "at": "q = (1/5, 0, 1/7)", "equivalent_wavevectors": 4, "frequency_cm-1": 47, "speed_km_per_s": 3.7, "lifetime_ps": 73, "percent_of_heat": 3.7}, {"branch": 1, "at": "q = (1/5, 1/5, 0)", "equivalent_wavevectors": 4, "frequency_cm-1": 46, "speed_km_per_s": 4.2, "lifetime_ps": 67, "percent_of_heat": 3.6}, {"branch": 3, "at": "q = (0, 1/5, 0)", "equivalent_wavevectors": 2, "frequency_cm-1": 54, "speed_km_per_s": 6.8, "lifetime_ps": 43, "percent_of_heat": 3.6}, {"branch": 3, "at": "q = (1/5, 1/5, 0)", "equivalent_wavevectors": 4, "frequency_cm-1": 76, "speed_km_per_s": 6.8, "lifetime_ps": 23, "percent_of_heat": 3.3}, {"branch": 3, "at": "q = (0, 0, 1/7)", "equivalent_wavevectors": 2, "frequency_cm-1": 68, "speed_km_per_s": 6.3, "lifetime_ps": 32, "percent_of_heat": 3.3}, {"branch": 1, "at": "q = (1/5, 1/5, 1/7)", "equivalent_wavevectors": 8, "frequency_cm-1": 54, "speed_km_per_s": 3.6, "lifetime_ps": 35, "percent_of_heat": 2.9}, {"branch": 2, "at": "q = (1/5, 1/5, 1/7)", "equivalent_wavevectors": 8, "frequency_cm-1": 65, "speed_km_per_s": 4.2, "lifetime_ps": 23, "percent_of_heat": 2.5}], "heat_capacity_weighted_anharmonic_linewidth_percent_of_frequency": 1.3, "cubic_forces_at_classical_thermal_displacements_percent_of_harmonic": 13, "four_phonon_percent_of_heat_carrying_phonons_scattering": 4, "tunnelling_percent_of_conductivity": 4}, "structure": {"cell": {"a": 9.043, "b": 8.64, "c": 4.748}, "sites": [["Ga", "8d", 0.1287, 0.0843, 0.0992], ["Si", "4c", 0.4388, 0.25, 0.8965], ["O", "4c", 0.0269, 0.25, 0.3008], ["O", "4c", 0.2593, 0.25, 0.9556], ["O", "8d", 0.0111, 0.5954, 0.2172], ["F", "8d", 0.2483, 0.5648, 0.918]], "relaxed_in": "r²SCAN", "starting_structure": "a guess, made by putting other elements into another crystal's structure, and relaxing or resizing it with learned potentials"}, "ground_state": {"method": "r²SCAN", "program": "dft", "energy_above_hull_meV_per_atom": 0, "magnetic_order": "none"}, "notes_on_the_results": {"notes": ["The conductivity would be 4% higher without four-phonon scattering, and unchanged in the relaxation-time approximation.", "Our own correction for the longest sound waves, which phono3py's mesh samples poorly, gives 19% of the conductivity.", "The grains' walls are taken to scatter every phonon. The conductivity in grains includes 0.48 W/(m K) of tunnelling, which was calculated again with the walls' scattering added to the modes' widths. The values by axis within one grain include tunnelling.", "Tunnelling isn't calculated again for the mean values without four-phonon scattering and with one isotope of each element, but is held at 0.48 W/(m K).", "By the fitted force constants, the lowest optical mode at Γ is 120 cm⁻¹, with 76% of its kinetic energy on Ga and 15% on O (11% on O3); and the lowest mode of the waves that double the cell, at q = (1/2, 0, 0), is 73 cm⁻¹, moving the atoms mostly along b, with 57% of its kinetic energy on Ga, 21% on O (11% on O3) and 13% on F. A mode can be low because its atoms are heavy, so these shares needn't show which atom is held most loosely.", "A separate calculation of its harmonic spectrum, by frozen waves, found no imaginary mode at its own wavevectors."]}, "run_times": {"this_property": ["Drawing of randomly displaced supercells: 4 s on 4 vCPUs (AMD EPYC).", "r²SCAN single point, 44 runs: from 11 s (108 atoms, 3 k-points) to 44 s (180 atoms, 4 k-points) on 16 vCPUs (AMD EPYC), summing to 14 min.", "r²SCAN DFPT permittivity and Born charges with their ground state (36 atoms, 24 k-points, further k-points of its own for the field's response): 28 s on 16 vCPUs (AMD EPYC).", "phono3py and FourPhonon, phonon Boltzmann transport with three-phonon scattering and randomly sampled four-phonon processes, after a fit of force constants to given forces (36 atoms, 175 three-phonon q-points): 7.0 min on 16 vCPUs (AMD EPYC).", "Together these used 5.8 vCPU-hours."]}}